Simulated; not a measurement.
{"material": "HfO2 with Si on 12.5% of the cation sites, as a (001) film at +2% biaxial strain", "wanted": "its permittivity, stiffness and piezoelectric constants", "method": "Plane-wave PAW r²SCAN+rVV10 relaxations, in a cell of 96 sites, from starts that the learned potential PET-MAD proposed.", "no_result": "No stress-free polar phase was found for this composition, so there was no plane from which to strain a film.", "run_times": ["one phase's search with PET-MAD, and its r²SCAN+rVV10 relaxations, 6 runs (96 atoms): 308 to 1,415 s each on 4 vCPUs (AMD EPYC)."]}